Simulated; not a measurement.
{"material": "LuPdIn", "structure_type": "space group P-62m", "space_group": "P-62m (189)", "method": "Plane-wave PAW DFT, on a perfect, fully ordered crystal. r²SCAN, PBEsol and RPBE each relaxed it at 0 K within its space group, and searched its primitive cell for a lower electronic or magnetic state. Each keeps its own lattice. The main method is r²SCAN, whose lattice and moments any further method takes, with no such search. Spin–orbit coupling is left out unless it's named. The values are thermal means at 295 K over the interpolated bands' Fermi surface, of both spins. ρλ is the resistivity times the mean free path if every state has the same path, and at equal specularity and reflection a lower one usually means that walls and grain boundaries cost less. Its mean is that of the mean conductivity. The ballistic conductance is per area of the named plane. Sheets are counted in the double-zone scheme where the space group sticks bands together. A separate HSE06 run did search for a lower state, and the doubts give its result. These values have no lab check of their own.", "conventional_cell_by_method": {"r²SCAN": {"a_A": 7.66, "c_A": 3.6787}, "PBEsol": {"a_A": 7.5929, "c_A": 3.6571}, "RPBE": {"a_A": 7.782, "c_A": 3.7774}}, "primitive_cell_in_r²SCAN": {"vectors_A": [[7.66, 0.0, 0.0], [-3.83, 6.6337, 0.0], [0.0, 0.0, 3.6787]], "fractional_sites": [["Lu", 0.4046, 0.0, 0.0], ["Lu", 0.0, 0.4046, 0.0], ["Lu", 0.5954, 0.5954, 0.0], ["Pd", 0.0, 0.0, 0.0], ["Pd", 0.3333, 0.6667, 0.5], ["Pd", 0.6667, 0.3333, 0.5], ["In", 0.7355, 0.0, 0.5], ["In", 0.0, 0.7355, 0.5], ["In", 0.2645, 0.2645, 0.5]]}, "doubts": ["Some of these results are doubtful; see the notes after them."], "by_method": {"r²SCAN": {"rho_lambda_1e-16_ohm_m2": {"along a": 22.7, "along c": 9.12, "mean": 15.2}, "ballistic_conductance_1e15_S_m2": {"(0001)": 0.634, "(10-10)": 0.35, "(11-20)": 0.36, "(10-11)": 0.619, "mean over all planes": 0.495}, "area_of_both_spins_per_A2": 20.2, "mean_speed_1e5_m_s": 5.29, "states_per_eV_and_atom": 0.676}, "PBEsol": {"rho_lambda_1e-16_ohm_m2": {"along a": 22.2, "along c": 9.03, "mean": 14.9}, "ballistic_conductance_1e15_S_m2": {"(0001)": 0.638, "(10-10)": 0.357, "(11-20)": 0.364, "(10-11)": 0.627, "mean over all planes": 0.502}, "area_of_both_spins_per_A2": 20.5, "mean_speed_1e5_m_s": 4.89, "states_per_eV_and_atom": 0.708}, "RPBE": {"rho_lambda_1e-16_ohm_m2": {"along a": 21.9, "along c": 9.72, "mean": 15.4}, "ballistic_conductance_1e15_S_m2": {"(0001)": 0.599, "(10-10)": 0.355, "(11-20)": 0.366, "(10-11)": 0.594, "mean over all planes": 0.486}, "area_of_both_spins_per_A2": 19.8, "mean_speed_1e5_m_s": 4.88, "states_per_eV_and_atom": 0.749}, "r²SCAN with spin–orbit coupling": {"rho_lambda_1e-16_ohm_m2": {"along a": 23.6, "along c": 9.34, "mean": 15.7}, "ballistic_conductance_1e15_S_m2": {"(0001)": 0.617, "(10-10)": 0.335, "(11-20)": 0.343, "(10-11)": 0.602, "mean over all planes": 0.479}, "area_of_both_spins_per_A2": 19.5, "mean_speed_1e5_m_s": 5.25, "states_per_eV_and_atom": 0.665}, "LAK": {"rho_lambda_1e-16_ohm_m2": {"along a": 23.5, "along c": 9.21, "mean": 15.5}, "ballistic_conductance_1e15_S_m2": {"(0001)": 0.627, "(10-10)": 0.338, "(11-20)": 0.348, "(10-11)": 0.61, "mean over all planes": 0.484}, "area_of_both_spins_per_A2": 19.7, "mean_speed_1e5_m_s": 5.54, "states_per_eV_and_atom": 0.629}, "TASK": {"rho_lambda_1e-16_ohm_m2": {"along a": 24.2, "along c": 9.12, "mean": 15.6}, "ballistic_conductance_1e15_S_m2": {"(0001)": 0.628, "(10-10)": 0.331, "(11-20)": 0.339, "(10-11)": 0.61, "mean over all planes": 0.481}, "area_of_both_spins_per_A2": 19.6, "mean_speed_1e5_m_s": 5.99, "states_per_eV_and_atom": 0.596}, "HSE06": {"rho_lambda_1e-16_ohm_m2": {"along a": 23.8, "along c": 9.3, "mean": 15.7}, "ballistic_conductance_1e15_S_m2": {"(0001)": 0.618, "(10-10)": 0.334, "(11-20)": 0.343, "(10-11)": 0.603, "mean over all planes": 0.479}, "area_of_both_spins_per_A2": 19.5, "mean_speed_1e5_m_s": 6.18, "states_per_eV_and_atom": 0.571}}, "mean_rho_lambda": {"range_across_methods_as_percent_of_their_mean": 4.8, "over_copper's_in_the_same_functional": {"r²SCAN": 2.31, "PBEsol": 2.29, "RPBE": 2.23, "r²SCAN with spin–orbit coupling": 2.38, "LAK": 2.35, "TASK": 2.37, "HSE06": 2.38}}, "sheets_in_r²SCAN_at_0_K_with_at_least_1_percent_of_the_area": [{"copies": 1, "form": "open", "percent_of_the_area": 31.0, "mean_speed_1e5_m_s": 6.07}, {"copies": 1, "form": "closed, around holes", "percent_of_the_area": 13.0, "mean_speed_1e5_m_s": 9.09}, {"copies": 2, "form": "open", "percent_of_the_area": 18.0, "mean_speed_1e5_m_s": 2.51}, {"copies": 2, "form": "open", "percent_of_the_area": 17.0, "mean_speed_1e5_m_s": 5.17}, {"copies": 2, "form": "open", "percent_of_the_area": 16.0, "mean_speed_1e5_m_s": 4.87}, {"copies": 1, "form": "closed, around electrons", "percent_of_the_area": 6.3, "mean_speed_1e5_m_s": 1.98}], "percent_of_the_projected_states_within_0.1_eV_of_the_Fermi_level_in_r²SCAN": {"Lu s": 4, "Lu p": 2, "Lu d": 46, "Pd s": 1, "Pd p": 4, "Pd d": 9, "In s": 2, "In p": 33}, "notes_on_the_results": {"doubts": ["In r²SCAN the program warned that its phonons hadn't converged with their meshes.", "In HSE06 the program warned of a possible lower state, with a gap or unpaired spins, though true metals can get that warning too. A search of the primitive cell found none."]}, "run_times": ["r²SCAN relaxation of the crystal, with a search for lower electronic states, in the DFT code (9 atoms): 222 s on 32 vCPUs (AMD EPYC 9755).", "PBEsol relaxation of the crystal, with a search for lower electronic states, in the DFT code (9 atoms): 98 s on 32 vCPUs (Intel Xeon).", "RPBE relaxation of the crystal, with a search for lower electronic states, in the DFT code (9 atoms): 148 s on 32 vCPUs (Intel Xeon).", "r²SCAN Fermi surface, in the DFT code (9 atoms): 51 s on 16 vCPUs (Intel Xeon).", "PBEsol Fermi surface, in the DFT code (9 atoms): 31 s on 16 vCPUs (Intel Xeon 6975P-C).", "RPBE Fermi surface, in the DFT code (9 atoms): 25 s on 16 vCPUs (Intel Xeon 6975P-C).", "r²SCAN with spin–orbit coupling Fermi surface, in the DFT code (9 atoms): 183 s on 16 vCPUs (AMD EPYC 9755).", "LAK Fermi surface, in the DFT code (9 atoms): 52 s on 16 vCPUs (Intel Xeon 6975P-C).", "TASK Fermi surface, in the DFT code (9 atoms): 49 s on 16 vCPUs (Intel Xeon 6975P-C).", "HSE06 Fermi surface, in the DFT code (9 atoms): 159 s on 16 vCPUs (Intel Xeon 6975P-C).", "HSE06 Fermi surface after a search for lower electronic states, in the DFT code (9 atoms): 718 s on 16 vCPUs (Intel Xeon 6975P-C)."]}